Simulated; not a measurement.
{"formula": "Sr6TiO8", "space_group": "Fm-3m", "property": "infrared spectrum", "method": {"name": "r²SCAN, from the harmonic vibrations at Γ and the Born charges", "program": "dft", "known_error": "In our tests of r²SCAN on 200 measured infrared and Raman lines of 41 crystals, half of the frequencies were within 1.6% and nine in ten within 7%, soft ones worst, but no intensity was compared with a measurement."}, "notes": ["By symmetry, the optical modes are A1g + Eg + 2T2g, seen in Raman spectra alone; 6T1u, seen in infrared spectra alone; and A2u + Eu + T1g + 3T2u, seen in neither.", "Only a few kinds of bond are examined in naming a mode's motion, so it may also stretch others.", "The lines are at their harmonic, transverse frequencies. Stability away from Γ wasn't calculated. Intensities are areas, averaged over directions and for a mole of the formula as it's written. A relative one has the largest as 100, and is null where symmetry forbids the line. Only the main shares of the kinetic energy are given.", "The remaining notes are on the crystal's structure and ground state.", "In a wide-gap oxide of Ti, V, Nb, Ta, Mo or W, the gap in r²SCAN is typically 0 to 15% below the measured edge of absorption, by our tests."], "caution": "Some of these results are doubtful; see the notes after them.", "structure": {"cell": {"a": 10.024}, "sites": [["Sr", "24d", 0, 0.25, 0.25], ["Ti", "4a", 0, 0, 0], ["O", "8c", 0.25, 0.25, 0.25], ["O", "24e", 0.203, 0, 0]], "relaxed_in": "r²SCAN", "starting_structure": "a guess, made by putting other elements into a structure that a learned potential had relaxed, and scaling its cell"}, "values": {"infrared_active_lines": 6, "strongest_line_cm-1": 210, "its_intensity_km_per_mol": 4167, "total_intensity_km_per_mol": 11445, "highest_polar_longitudinal_frequency_cm-1": 540, "lines": [{"frequency_cm-1": 73, "symmetry": "T2u", "relative_intensity": null, "raman_active": false, "kinetic_energy": "Sr 99%"}, {"frequency_cm-1": 119, "symmetry": "T2u", "relative_intensity": null, "raman_active": false, "kinetic_energy": "Sr 98%"}, {"frequency_cm-1": 123, "symmetry": "T1u", "relative_intensity": 28, "raman_active": false, "kinetic_energy": "Sr 73%, Ti 23%"}, {"frequency_cm-1": 136, "symmetry": "Eu", "relative_intensity": null, "raman_active": false, "kinetic_energy": "Sr 100%"}, {"frequency_cm-1": 172, "symmetry": "T1u", "relative_intensity": 24, "raman_active": false, "kinetic_energy": "Sr 67%, O 27%"}, {"frequency_cm-1": 210, "symmetry": "T1u", "relative_intensity": 100, "raman_active": false, "kinetic_energy": "Sr 48%, O 46%"}, {"frequency_cm-1": 256, "symmetry": "A2u", "relative_intensity": null, "raman_active": false, "kinetic_energy": "Sr 100%"}, {"frequency_cm-1": 294, "symmetry": "T1g", "relative_intensity": null, "raman_active": false, "kinetic_energy": "O 100%", "motion": "turns TiO₆ groups"}, {"frequency_cm-1": 297, "symmetry": "T1u", "relative_intensity": 3, "raman_active": false, "kinetic_energy": "O 75%, Sr 16%"}, {"frequency_cm-1": 297, "symmetry": "T2u", "relative_intensity": null, "raman_active": false, "kinetic_energy": "O 97%", "motion": "bends TiO₆ groups"}, {"frequency_cm-1": 305, "symmetry": "T1u", "relative_intensity": 99, "raman_active": false, "kinetic_energy": "O 54%, Ti 27%, Sr 19%"}, {"frequency_cm-1": 328, "symmetry": "Eg", "relative_intensity": null, "raman_active": true, "kinetic_energy": "O 100%", "motion": "stretches Ti–O antisymmetrically"}, {"frequency_cm-1": 352, "symmetry": "T2g", "relative_intensity": null, "raman_active": true, "kinetic_energy": "O 100%"}, {"frequency_cm-1": 419, "symmetry": "T1u", "relative_intensity": 21, "raman_active": false, "kinetic_energy": "O 75%, Ti 22%", "motion": "bends TiO₆ groups"}, {"frequency_cm-1": 479, "symmetry": "T2g", "relative_intensity": null, "raman_active": true, "kinetic_energy": "O 100%", "motion": "bends TiO₆ groups"}, {"frequency_cm-1": 549, "symmetry": "A1g", "relative_intensity": null, "raman_active": true, "kinetic_energy": "O 100%", "motion": "stretches Ti–O symmetrically"}]}, "ground_state": {"method": "r²SCAN", "program": "dft", "energy_above_hull_meV_per_atom": 74, "magnetic_order": "none"}, "notes_on_the_results": {"notes": ["The second strongest line, at 305 cm⁻¹, is 99% as strong as the strongest, so a small error could make them change places.", "The Born charges, as means over directions and each element's atoms, are 2.44 for Sr, 4.73 for Ti and −2.42 for O. A line's dipole needn't follow from the mean Born charges, since their principal values run from 1.53 to 3.26 for Sr and from −3.09 to −2.10 for O. A flat surface's strongest phonon polariton, at which the permittivity is −1, lies at 499 cm⁻¹."]}, "run_times": {"this_property": ["r²SCAN DFPT Γ-point phonons, permittivity and Born charges with their ground state (15 atoms, 4×4×4 k-mesh, further k-points of its own for the field's response): 46 s on 16 vCPUs (AMD EPYC)."]}}